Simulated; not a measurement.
{"property": "local vibrational modes of a defect", "host": "silicon", "formula": "Si", "defect": "O on a site of Si", "symbol": "O_Si", "charge": "0", "space_group_of_the_host": "Fd-3m", "series": ["Local modes of an atom on a site of Si in silicon", "Local modes of O_Si in silicon, by charge", "Local modes of O_Si(0) across hosts"], "method": "Every value is calculated by DFT, and not measured, in the plane-wave PAW program VASP 6.6.1, and is in the meta-GGA r²SCAN unless it's under another method's name. The cell has 216 sites, on the lattice of r²SCAN in our DFT code, with one mean-value k-point, a cutoff of 500 eV and the PAW files O_GW_new and Si. Each run began with a rough one in PBEsol. The form and spin that it starts from were the lowest at this charge in HSE06, in a search of many sites, shapes and spins in our DFT code, in which this charge is stable for some Fermi levels. That leaves out states whose carrier spreads into the host's bands. Such a search misses a lower form in about 4% of cases. r²SCAN relaxed that start, and moved the light atom (O#1) by ±0.02 Å along three axes. The other force constants began as the perfect supercell's in r²SCAN, with guessed springs for new bonds. Those that a local mode needs were then calculated, by further moves along it, until at least 95% of it lay along calculated moves. That analysis is by our own code. To compare methods, r²SCAN, the screened hybrid HSE06 and the GGAs PBEsol and RPBE were each set to relax the defect in a cell of 64 sites with one k-point, and to move it there along the highest of those modes, up to three (only the highest of a degenerate set), allowing for a small change in their shape. All keep that one lattice. Each method's own would change its values. There is no dispersion term, spin–orbit coupling, temperature or zero-point expansion of the lattice.", "lab_check": "For modes of heavier atoms, r²SCAN passed a check against 45 measured lines in semiconductors, with none in an oxide. It found no mode for one. Its harmonic values of the rest were 2.0% off on average and 9% at worst, and its changes between defects in one host were 8% off, with the right sign in 269 of the 270 that were over 3%. HSE06 was about 2% off, and PBEsol and RPBE 3 to 4% too low. Over both H and heavier atoms, 45 isotope shifts were 4.6% off. Most of the measured lines were read in abstracts, reviews and tables, and no mode in a gap of the host's bands was among them.", "known_error": "In four defects in silicon, a 2×2×2 k-mesh changed the local modes in this cell by at most 1.3%. But it changed the two of H beside Pt by 6% and 25%, and H beside Ag didn't converge on it, so a defect with a deep level and a soft bond can be much further off. Harder PAW files at 950 eV changed 115 defects' modes by 0.5% on average and 7% at most. Moving every atom changed three defects' by at most 0.2%. A mode near a band's edge can count as local in one cell and not in another, and one can be missed if it's weakly localised, above all in a gap, or if it lies mostly on a displaced neighbour. Under 1,000 cm⁻¹ HSE06's values, which come from its forces, are now and then rough. ", "definitions": "A local mode here lies outside the perfect crystal's phonon bands (over 1% above their top, or in a gap and 2.5% clear of them), and has at least 30% of its kinetic energy on the light atoms and their neighbours. The defect's other atoms may have modes of their own, which are given apart, and only where they were calculated and lie over 2% above the bands. The point group is that of the atoms within about 3 Å of the defect, to 0.05 Å. Modes that it makes degenerate are given as one, at their mean, since the cell's shape and its k-points can split them, and can lower the point group too. Wavenumbers are harmonic unless they're called anharmonic, and are for each element's commonest isotope. Whether a mode shows in infrared absorption or Raman scattering isn't calculated. A light atom's force constants and own wavenumbers are with every other atom held, along its three principal axes, and aren't lines of a spectrum. Its quartiles are those of the wavenumbers among which its kinetic energy along that axis is shared once all atoms move. Inside the host's bands these are rough, since they rest mostly on the perfect crystal's force constants, and are no sharp lines. A small v is a vacancy.", "structure_in_r²SCAN": {"shape": "One O lies between the sites, with 2 Si at 1.69 Å. A 4-fold site of Si is empty, 1.06 Å from the O.", "point_group": "C2v", "atoms_Å": {"O#1": "0.000 0.000 0.000", "Si#2": "1.153 1.149 0.453", "Si#3": "-1.150 -1.154 0.449"}, "largest_force_left_eV/Å": 0.006}, "electrons_in_r²SCAN": {"net_spin_μB": 0, "least_gap_within_one_spin_at_the_k_point_eV": 0.79, "energies_of_other_net_spins_above_it_unrelaxed_with_64_sites_and_one_k_point_eV": {"2 μB": 0.52}}, "top_of_the_host's_phonon_bands_in_r²SCAN": "519 cm⁻¹, from the force constants of a perfect cell of 216 sites.", "local_modes": [{"r²SCAN_wavenumber_cm⁻¹": 850, "degeneracy": 1, "lies": "64% above the host's phonon bands", "motion": "O#1 moves to and fro between Si#2 and Si#3, lengthening one distance as it shortens the other: an asymmetric stretch.", "shares_of_its_kinetic_energy": {"O#1": 0.78, "Si#3": 0.11, "Si#2": 0.11}, "moves_for_a_longest_of_1": {"O#1": "0.71 0.71 0.00", "Si#2": "-0.19 -0.19 -0.09", "Si#3": "-0.19 -0.19 0.09"}, "changes_of_bonds_with_those_moves": {"O#1–Si#2": -1.25, "O#1–Si#3": 1.25}, "direction_of_O#1's_move": "0° from a ⟨110⟩ direction", "isotopes_in_r²SCAN": [{"change": "¹⁸O in place of ¹⁶O at O#1", "wavenumber_cm⁻¹": 813, "shift_cm⁻¹": -37.4}], "by_method_with_64_sites_and_one_k_point_cm⁻¹": {"r²SCAN": 834, "HSE06": 836, "PBEsol": 796, "RPBE": 773}, "methods'_range_as_%_of_their_mean": 7.8}, {"r²SCAN_wavenumber_cm⁻¹": 547, "degeneracy": 1, "lies": "5% above the host's phonon bands", "motion": "It's mostly a motion of other atoms, with under a tenth of its kinetic energy on O#1.", "shares_of_its_kinetic_energy": {"Si#3": 0.4, "Si#2": 0.4, "O#1": 0.09}, "moves_for_a_longest_of_1": {"O#1": "-0.01 0.00 -0.62", "Si#2": "0.67 0.67 0.31", "Si#3": "-0.66 -0.69 0.30"}, "changes_of_bonds_with_those_moves": {"O#1–Si#2": 1.17, "O#1–Si#3": 1.16}, "isotopes_in_r²SCAN": [{"change": "¹⁸O in place of ¹⁶O at O#1", "wavenumber_cm⁻¹": 545, "shift_cm⁻¹": -2.6}], "by_method_with_64_sites_and_one_k_point_cm⁻¹": {"r²SCAN": 545, "HSE06": 552, "PBEsol": 525, "RPBE": 520}, "methods'_range_as_%_of_their_mean": 6.0}], "light_atoms_in_r²SCAN": [{"atom": "O#1", "neighbours_Å": {"Si#2": 1.69, "Si#3": 1.69}, "angle_between_them_°": 149, "principal_axes": [{"axis": "-0.71 -0.71 0.00", "force_constant_eV/Å²": 33.7, "own_wavenumber_cm⁻¹": 757, "quartiles_cm⁻¹": [850, 850, 850]}, {"axis": "0.00 0.00 1.00", "force_constant_eV/Å²": 5.21, "own_wavenumber_cm⁻¹": 298, "quartiles_cm⁻¹": [220, 260, 320]}, {"axis": "-0.71 0.71 0.01", "force_constant_eV/Å²": 2.6, "own_wavenumber_cm⁻¹": 210, "quartiles_cm⁻¹": [140, 200, 240]}]}], "bonds_by_method_with_64_sites_and_one_k_point_Å": {"mean from O#1 to Si#2 and Si#3": {"r²SCAN": 1.694, "HSE06": 1.692, "PBEsol": 1.709, "RPBE": 1.719}}, "host_crystal": {"primitive_cell_Å": ["0.0000 2.7221 -2.7221", "-2.7221 -2.7221 0.0000", "0.0000 2.7221 2.7221"], "supercell_matrices": {"216 sites": [[-3, -6, -3], [-3, 0, 3], [-3, 0, -3]], "64 sites": [[-2, -4, -2], [-2, 0, 2], [-2, 0, -2]]}}, "run_times": ["r²SCAN relaxation, force constants and local modes, in VASP, in the main cell (216 atoms): 3,590 s on 32 vCPUs (AMD EPYC).", "r²SCAN relaxation and displacements, in VASP, in the small cell (64 atoms): 590 s on 16 vCPUs (AMD EPYC).", "HSE06 relaxation and displacements, in VASP, in the small cell (64 atoms): 587 s on 16 vCPUs (Intel Xeon).", "PBEsol relaxation and displacements, in VASP, in the small cell (64 atoms): 149 s on 16 vCPUs (AMD EPYC).", "RPBE relaxation and displacements, in VASP, in the small cell (64 atoms): 200 s on 16 vCPUs (AMD EPYC).", "r²SCAN single point at another spin, in VASP, in the small cell (64 atoms): 76 s on 16 vCPUs (AMD EPYC)."]}